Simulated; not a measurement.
{"formula": "YCm5N6", "space_group": "C2/m", "property": "orbital make-up of the electronic states", "method": {"name": "r²SCAN, with Löwdin's projections of the states", "program": "our DFT code", "known_error": "In our tests on 61 crystals, our DFT code and VASP agreed within 0.05 eV on a centre and 1 point on a share nine times in ten, but another choice of orbitals often changes a share by 10 to 60% of itself, and typically moves a centre by 0.1 eV, or by 0.3 for an early metal's d and 0.7 for a metal's p."}, "notes": ["Our DFT code projects the states on free atoms' orbitals, made orthogonal by Löwdin's method, and our own script averages over energy, so counts and shares are approximate.", "A shell's centre is the mean energy of the middle 80% of its filled states, over all its element's atoms, and its marks are the means around their 10% and 90% points. Its count includes its share of the bonds, so a formally empty shell has one too.", "What a shell has below the lowest energy that is counted, as in the 2s bands of N, O and F, is left out, so its count can be short.", "Energies are from the Fermi level, and states are counted down to −12 eV. A shell may have gaps between its marks, so its centre is a mean and needn't be a level. Weight in a distant band can pull a mark far out, and the centre too.", "In reality the 5f states of Cm are much changed by spin–orbit coupling and by correlation, which are left out, so their figures are only a rough guide.", "Densities of states are of both spins, and are converged to about 5%, except beside narrow peaks and in dips. Those at the Fermi level are averaged over about 0.1 eV, so beside a steep edge they take in its tail.", "The rest of the states lies in shells that aren't named, such as most elements' outer s, or in no orbital, as between the atoms. Most metals' empty p shells aren't projected on, so their neighbours' counts and shares take in part of that weight.", "The d shells of Y and Cm are wide enough to take in part of the neighbours' states, so their weight in the filled states and at the Fermi level can be too high.", "The remaining notes are on the crystal's structure and ground state.", "Nearly all the compounds of Cm from which the hull is built are copies of like elements' compounds, so a missing competing phase is likelier than usual.", "r²SCAN can choose the wrong magnetic order in a metal."], "structure": {"cell": {"a": 6.14, "b": 10.637, "c": 6.139, "beta": 109.46}, "sites": [["Y", "2a", 0, 0, 0], ["Cm", "2d", 0, 0.5, 0.5], ["Cm", "4g", 0, 0.3332, 0], ["Cm", "4h", 0, 0.1659, 0.5], ["N", "4i", 0.2462, 0, 0.7518], ["N", "8j", 0.247, 0.1645, 0.2474]], "relaxed_in": "r²SCAN", "starting_structure": "a guess, made by putting other elements into another crystal's structure, with its cell estimated from like compounds, by learned potentials and a fit to DFT's volumes"}, "values": {"filled_shells": {"Y 4d": {"electrons_per_atom": 1.4, "centre_eV": -2.77, "lower_mark_eV": -4.4, "upper_mark_eV": -1.3}, "Cm 6d": {"electrons_per_atom": 1.5, "centre_eV": -2.89, "lower_mark_eV": -4.5, "upper_mark_eV": -1.4}, "Cm 5f": {"electrons_per_atom": 7.1, "centre_eV": -2.72, "lower_mark_eV": -3.5, "upper_mark_eV": -1.9}, "N 2p": {"electrons_per_atom": 4.0, "centre_eV": -2.84, "lower_mark_eV": -4.3, "upper_mark_eV": -1.6}}, "states_at_the_fermi_level_per_eV_per_atom": 0.083, "mean_states_per_eV_per_atom_in_ranges_from_the_fermi_level": {"−1.5 to 0 eV": 0.24, "−0.3 to 0 eV": 0.073, "0 to 0.3 eV": 0.097, "0 to 1.5 eV": 0.23}, "shares_at_the_fermi_level_percent": {"N 2p": 45, "Cm 6d": 29, "Cm 5f": 18, "Y 4d": 6, "the rest": 2}, "states_at_the_fermi_level_per_eV_per_atom_of_its_element": {"Y 4d": 0.055, "Cm 6d": 0.057, "Cm 5f": 0.036, "N 2p": 0.074}}, "ground_state": {"method": "r²SCAN", "program": "our DFT code", "energy_above_hull_meV_per_atom": 7, "magnetic_order": "ferromagnetic"}, "notes_on_the_results": {"notes": ["Within 1.5 eV of the Fermi level the density of states, per eV and atom and averaged over about 0.1 eV, is highest (0.50) at the lower end of that range. Within 1.5 eV of the Fermi level it is lowest (0.068) at −0.10 eV."]}, "run_times": {"this_property": ["Our DFT code, r²SCAN single point with density of states (12 atoms, 294 k-points, 2,028-point k-mesh for the density of states, spin-polarised): 3.0 min on 16 vCPUs (Intel Xeon)."]}}